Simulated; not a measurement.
{"material": "P4/nmm SnO(001) on P-3m1 MgO₂H₂(0001)", "family": "junctions of semiconductors and insulators", "design": {"substrate": "MgO2H2", "film": "SnO", "fit": 1}, "method": "One abrupt interface between two stoichiometric slabs in vacuum, at 0 K, with the film strained to the substrate. Indices are on the axes of each space group's standard setting. Each crystal was relaxed beforehand in r²SCAN+rVV10 in VASP. The learned potential PET-MAD ranked its faces and endings, and with D3 chose the arrangement, and but for magnetic metals and some other magnets set the film's thinning and inner displacements and each slab's far face, which DFT holds as they are. r²SCAN+rVV10 in our DFT code (PAW, 480 eV, dipole correction) relaxed up to 6 Å on each side of the interface, and the same atoms of each slab alone, for up to three pairs of endings. The values are those of the pair with the highest work of separation less the cost of its two cuts, which is the potential's less what the bare slabs gain in DFT. Band edges are those of the unstrained bulk crystals in HSE06, plus any spin–orbit shift from r²SCAN in VASP, lined up by the atoms' potentials in each slab's middle, and followed to the interface along any field there.", "check_against_measurements": {"summary": "The valence offsets were compared with published measurements on 103 pairs, whatever face was measured, and the conduction offsets on 40, many of them derived from measured gaps. They were 0.91 and 0.93 eV off (root mean square). Half of the valence offsets were within 0.38 eV, but 19 missed by over 1 eV, and the worst by 3.9 eV. Sorted afterwards, those with a face that is said to be made neutral by a partly filled plane, or with a warning of a field, did no better than predicting no change, and those with a gap of over 6 eV were about 1.2 eV off. The work and the dipole are unchecked. About a fifth of the library was added after this comparison: most of its magnets, ordered alloys and semimetals, every crystal of over 24 atoms, and those with Pr, Nd or a noble gas.", "properties": {"valence offset": {"bar": "missed, with a mean error in a change of 0.92 eV, against a bar of 0.35 and 1.76 for predicting no change", "least_change_taken_as_resolved": "0.95 eV"}, "conduction offset": {"bar": "missed, with a mean error in a change of 0.70 eV, against a bar of 0.35 and 1.42 for predicting no change", "least_change_taken_as_resolved": "0.95 eV"}}}, "warnings": ["Nothing tests how far the two crystals would react in time, or whether this interface could be grown. Other faces, endings or oxygen contents can give very different values."], "caution": "Some of these results are doubtful; see the notes after them.", "substrate": {"formula": "MgO2H2", "space_group": "P-3m1", "lattice_lengths_A": [3.12, 3.12, 4.574], "face": "(0001)", "cells_in_the_ending": 1, "outer_planes_before_relaxing": "H, O at 1.0 Å, Mg at 2.0 Å", "on_the_relaxed_bare_face": "each element's outermost atom lies at a depth of 0.0 Å for H, 1.0 Å for O and 2.0 Å for Mg", "hse06_gap_eV": 6.54, "r2scan_rvv10_gap_without_spin_orbit_coupling_eV": 5.34, "spin_orbit_coupling_included": false, "bare_ionisation_energy_eV": 5.52, "bare_electron_affinity_eV": -1.03}, "film": {"formula": "SnO", "space_group": "P4/nmm", "lattice_lengths_A": [3.797, 3.797, 4.771], "face": "(001)", "cells_in_the_ending": 1, "outer_planes_before_relaxing": "Sn, O₂ at 1.2 Å, Sn at 2.3 Å", "on_the_relaxed_bare_face": "each element's outermost atom lies at a depth of 0.0 Å for Sn and 1.2 Å for O", "note": "The lattice lengths are the unstrained crystal's, and the bare levels the strained film's.", "hse06_gap_eV": 0.24, "r2scan_rvv10_gap_without_spin_orbit_coupling_eV": -0.01, "spin_orbit_coupling_included": true, "bare_ionisation_energy_eV": 4.38, "bare_electron_affinity_eV": 4.14}, "fit": "3 cells of SnO(001) on 5 of MgO₂H₂(0001), with [110] along [1-100], in 42.1 Å² and 160 atoms; the film is strained by +0.6% and −3.2% in the plane and +1.1% along its normal", "values": {"valence_offset_eV": 1.24, "conduction_offset_eV": -5.07, "work_of_separation_J_per_m2": 0.21, "shortest_distance_across_A": 2.83, "interface_dipole_eV": 0.1, "alignment": "straddling (type I), with the lower conduction edge in SnO and the higher valence edge in SnO"}, "standard_errors": {}, "definitions": {"valence_offset_eV": "The film's valence edge less the substrate's.", "conduction_offset_eV": "The film's conduction edge less the substrate's.", "work_of_separation_J_per_m2": "The energy to part the interface into two relaxed slabs, with the film still strained.", "shortest_distance_across_A": "The shortest distance between an atom of the substrate and one of the film.", "interface_dipole_eV": "How far joining raises the film's levels against the substrate's, from where a common vacuum level puts them."}, "search": ["the learned potential PET-MAD, with D3's dispersion, relaxed 32 placings, and has a work of separation of 0.32 J/m² for this one", "MgO₂H₂ ends, before relaxing and in one cell of its face, in H, O at 1.0 Å, Mg at 2.0 Å", "SnO ends, before relaxing and in one cell of its face, in Sn, O₂ at 1.2 Å, Sn at 2.3 Å"], "other_endings": [], "bonding": "shortest distance across 2.83 Å (Sn–H, the film's atom first); contacts within 1.17 times their covalent radii and 0.7 Å of both atoms' shortest: none", "structure": {"cell_A": [[0.0, 5.404, 0.0], [-7.799, -2.702, 0.0], [0.0, 0.0, 56.0]], "symbols": "H O Mg O H H O Mg O H H O Mg O H H O Mg O H H O Mg O H H O Mg O H H O Mg O H H O Mg O H H O Mg O H H O Mg O H H O Mg O H H O Mg O H H O Mg O H H O Mg O H H O Mg O H H O Mg O H H O Mg O H H O Mg O H H O Mg O H H O Mg O H Sn O O Sn Sn O O Sn Sn O O Sn Sn O O Sn Sn O O Sn Sn O O Sn Sn O O Sn Sn O O Sn Sn O O Sn Sn O O Sn Sn O O Sn Sn O O Sn Sn O O Sn Sn O O Sn Sn O O Sn", "substrate_atoms": 100, "positions_from_the_learned_potential_A": [[-4.67, 0.89, 6.78], [-4.67, 0.9, 7.73], [-6.23, -0.0, 8.76], [-6.23, 1.8, 9.8], [-6.24, 1.8, 10.76], [-4.68, 0.9, 11.38], [-4.68, 0.9, 12.35], [-6.24, -0.0, 13.38], [-6.24, 1.8, 14.42], [-6.24, 1.8, 15.39], [-4.68, 0.9, 15.96], [-4.68, 0.9, 16.92], [-6.24, -0.0, 17.96], [-6.24, 1.8, 19.0], [-6.25, 1.79, 19.96], [-4.67, 0.93, 20.59], [-4.68, 0.91, 21.55], [-6.25, 0.0, 22.6], [-6.26, 1.8, 23.61], [-6.33, 1.8, 24.56], [-1.55, 0.89, 6.78], [-1.55, 0.9, 7.73], [-3.12, -0.0, 8.76], [-3.11, 1.8, 9.8], [-3.12, 1.8, 10.76], [-1.56, 0.9, 11.38], [-1.56, 0.9, 12.35], [-3.12, -0.0, 13.38], [-3.12, 1.8, 14.42], [-3.12, 1.8, 15.39], [-1.56, 0.9, 15.96], [-1.56, 0.9, 16.92], [-3.12, -0.0, 17.96], [-3.12, 1.8, 19.0], [-3.11, 1.82, 19.96], [-1.58, 0.9, 20.58], [-1.57, 0.9, 21.54], [-3.13, 0.0, 22.62], [-3.12, 1.81, 23.61], [-3.09, 1.81, 24.57], [-3.11, 3.59, 6.78], [-3.11, 3.6, 7.73], [-4.68, 2.7, 8.76], [-4.67, -0.91, 9.8], [-4.68, -0.9, 10.76], [-3.12, 3.6, 11.38], [-3.12, 3.6, 12.35], [-4.68, 2.7, 13.38], [-4.68, -0.9, 14.42], [-4.68, -0.9, 15.39], [-3.12, 3.6, 15.96], [-3.12, 3.6, 16.92], [-4.68, 2.7, 17.96], [-4.68, -0.9, 19.0], [-4.69, -0.88, 19.96], [-3.14, 3.63, 20.59], [-3.13, 3.61, 21.55], [-4.69, 2.7, 22.62], [-4.69, -0.9, 23.61], [-4.76, -0.89, 24.56], [-6.23, -1.81, 6.78], [-6.23, -1.81, 7.73], [-7.79, 2.7, 8.76], [-7.79, -0.91, 9.8], [-7.8, -0.9, 10.76], [-6.24, -1.8, 11.38], [-6.24, -1.8, 12.35], [0.0, 0.0, 13.38], [0.0, 1.8, 14.42], [0.0, 1.8, 15.39], [-6.24, -1.8, 15.96], [-6.24, -1.8, 16.92], [0.0, 0.0, 17.96], [0.0, 1.8, 19.0], [-7.8, -0.92, 19.96], [-6.23, -1.82, 20.58], [-6.24, -1.8, 21.53], [-0.01, 0.0, 22.59], [-0.0, 1.8, 23.6], [-7.8, -0.9, 24.55], [-7.79, 0.89, 6.78], [-7.79, 0.9, 7.73], [-1.56, 2.7, 8.76], [-1.55, 4.5, 9.8], [-1.56, 4.5, 10.76], [0.0, 3.6, 11.38], [0.0, 3.6, 12.35], [-1.56, 2.7, 13.38], [-1.56, 4.5, 14.42], [-1.56, 4.5, 15.39], [0.0, 3.6, 15.96], [0.0, 3.6, 16.92], [-1.56, 2.7, 17.96], [-1.56, 4.5, 19.0], [-1.56, 4.5, 19.96], [-0.01, 3.59, 20.57], [-0.0, 3.6, 21.53], [-1.57, 2.7, 22.6], [-1.56, 4.5, 23.6], [-1.48, 4.5, 24.56], [-2.79, -0.87, 49.22], [-4.09, 3.18, 48.04], [-4.09, 0.48, 48.04], [-5.39, -0.88, 46.88], [-2.79, -0.88, 44.29], [-4.09, 3.17, 43.12], [-4.09, 0.47, 43.12], [-5.39, -0.88, 41.96], [-2.79, -0.88, 39.47], [-4.09, 3.17, 38.3], [-4.09, 0.47, 38.3], [-5.39, -0.88, 37.14], [-2.79, -0.88, 34.65], [-4.09, 3.17, 33.48], [-4.09, 0.47, 33.48], [-5.39, -0.88, 32.31], [-2.78, -0.88, 29.73], [-4.08, 3.18, 28.54], [-4.08, 0.48, 28.55], [-5.38, -0.87, 27.39], [-0.19, 1.83, 49.22], [-1.49, 0.48, 48.04], [-1.49, 3.18, 48.04], [-2.79, 1.83, 46.88], [-0.19, 1.82, 44.29], [-1.49, 0.46, 43.12], [-1.49, 3.17, 43.12], [-2.79, 1.82, 41.96], [-0.19, 1.82, 39.47], [-1.49, 0.46, 38.3], [-1.49, 3.17, 38.3], [-2.79, 1.82, 37.14], [-0.19, 1.82, 34.65], [-1.49, 0.46, 33.48], [-1.49, 3.17, 33.48], [-2.79, 1.82, 32.31], [-0.18, 1.82, 29.72], [-1.48, 0.47, 28.53], [-1.48, 3.17, 28.53], [-2.79, 1.83, 27.38], [-5.39, 1.83, 49.22], [-6.69, 0.48, 48.04], [-6.69, -2.23, 48.04], [-0.19, 4.53, 46.88], [-5.39, 1.82, 44.29], [-6.69, 0.46, 43.12], [-6.69, -2.23, 43.12], [-0.19, 4.52, 41.96], [-5.39, 1.82, 39.47], [-6.69, 0.46, 38.3], [-6.69, -2.23, 38.3], [-0.19, 4.52, 37.14], [-5.39, 1.82, 34.65], [-6.69, 0.46, 33.48], [-6.69, -2.23, 33.48], [-0.19, 4.52, 32.31], [-5.38, 1.83, 29.73], [-6.68, 0.47, 28.54], [-6.68, -2.23, 28.53], [-0.18, 4.52, 27.38]], "relaxed_positions_A": [[-4.67, 0.89, 6.78], [-4.67, 0.9, 7.73], [-6.23, -0.0, 8.76], [-6.23, 1.8, 9.8], [-6.24, 1.8, 10.76], [-4.68, 0.9, 11.38], [-4.68, 0.9, 12.35], [-6.24, 0.0, 13.38], [-6.24, 1.8, 14.42], [-6.24, 1.8, 15.39], [-4.68, 0.9, 15.96], [-4.68, 0.9, 16.92], [-6.24, 0.0, 17.96], [-6.24, 1.8, 19.0], [-6.25, 1.79, 19.96], [-4.68, 0.92, 20.58], [-4.68, 0.91, 21.54], [-6.24, 0.0, 22.58], [-6.25, 1.8, 23.62], [-6.29, 1.8, 24.57], [-1.55, 0.89, 6.78], [-1.55, 0.9, 7.73], [-3.12, -0.0, 8.76], [-3.11, 1.8, 9.8], [-3.12, 1.8, 10.76], [-1.56, 0.9, 11.38], [-1.56, 0.9, 12.35], [-3.12, 0.0, 13.38], [-3.12, 1.8, 14.42], [-3.12, 1.8, 15.39], [-1.56, 0.9, 15.96], [-1.56, 0.9, 16.92], [-3.12, 0.0, 17.96], [-3.12, 1.8, 19.0], [-3.12, 1.81, 19.96], [-1.57, 0.9, 20.58], [-1.56, 0.9, 21.54], [-3.12, 0.0, 22.59], [-3.12, 1.8, 23.61], [-3.1, 1.81, 24.56], [-3.11, 3.59, 6.78], [-3.11, 3.6, 7.73], [-4.68, 2.7, 8.76], [-4.67, -0.91, 9.8], [-4.68, -0.9, 10.76], [-3.12, 3.6, 11.38], [-3.12, 3.6, 12.35], [-4.68, 2.7, 13.38], [-4.68, -0.9, 14.42], [-4.68, -0.9, 15.39], [-3.12, 3.6, 15.96], [-3.12, 3.6, 16.92], [-4.68, 2.7, 17.96], [-4.68, -0.9, 19.0], [-4.69, -0.89, 19.96], [-3.13, 3.62, 20.58], [-3.12, 3.61, 21.54], [-4.68, 2.7, 22.59], [-4.69, -0.9, 23.61], [-4.73, -0.89, 24.57], [-6.23, -1.81, 6.78], [-6.23, -1.81, 7.73], [-7.79, 2.7, 8.76], [-7.79, -0.91, 9.8], [-7.8, -0.9, 10.76], [-6.24, -1.8, 11.38], [-6.24, -1.8, 12.35], [0.0, 0.0, 13.38], [0.0, 1.8, 14.42], [0.0, 1.8, 15.39], [-6.24, -1.8, 15.96], [-6.24, -1.8, 16.92], [0.0, 0.0, 17.96], [0.0, 1.8, 19.0], [-7.8, -0.91, 19.96], [-6.24, -1.81, 20.58], [-6.24, -1.8, 21.54], [-0.0, -0.0, 22.58], [-0.0, 1.8, 23.62], [-7.8, -0.91, 24.58], [-7.79, 0.89, 6.78], [-7.79, 0.9, 7.73], [-1.56, 2.7, 8.76], [-1.55, 4.5, 9.8], [-1.56, 4.5, 10.76], [0.0, 3.6, 11.38], [0.0, 3.6, 12.35], [-1.56, 2.7, 13.38], [-1.56, 4.5, 14.42], [-1.56, 4.5, 15.39], [0.0, 3.6, 15.96], [0.0, 3.6, 16.92], [-1.56, 2.7, 17.96], [-1.56, 4.5, 19.0], [-1.56, 4.5, 19.96], [-0.01, 3.59, 20.58], [-0.0, 3.6, 21.54], [-1.57, 2.7, 22.58], [-1.56, 4.5, 23.62], [-1.51, 4.5, 24.57], [-2.78, -0.87, 49.12], [-4.08, 3.19, 47.94], [-4.09, 0.48, 47.94], [-5.38, -0.87, 46.78], [-2.78, -0.88, 44.19], [-4.08, 3.17, 43.02], [-4.08, 0.48, 43.02], [-5.38, -0.88, 41.86], [-2.78, -0.88, 39.37], [-4.08, 3.17, 38.2], [-4.08, 0.48, 38.2], [-5.38, -0.88, 37.04], [-2.78, -0.88, 34.55], [-4.08, 3.17, 33.38], [-4.08, 0.48, 33.38], [-5.38, -0.88, 32.21], [-2.78, -0.88, 29.71], [-4.08, 3.18, 28.55], [-4.08, 0.48, 28.55], [-5.38, -0.88, 27.37], [-0.18, 1.84, 49.12], [-1.48, 0.48, 47.94], [-1.49, 3.19, 47.94], [-2.78, 1.84, 46.78], [-0.18, 1.83, 44.19], [-1.48, 0.47, 43.02], [-1.48, 3.18, 43.02], [-2.78, 1.83, 41.86], [-0.18, 1.83, 39.37], [-1.48, 0.47, 38.2], [-1.48, 3.18, 38.2], [-2.78, 1.83, 37.04], [-0.18, 1.83, 34.55], [-1.48, 0.47, 33.38], [-1.48, 3.18, 33.38], [-2.78, 1.83, 32.21], [-0.18, 1.82, 29.71], [-1.48, 0.47, 28.54], [-1.48, 3.18, 28.54], [-2.78, 1.83, 27.37], [-5.38, 1.84, 49.12], [-6.68, 0.48, 47.94], [-6.69, -2.22, 47.94], [-0.18, 4.54, 46.78], [-5.38, 1.83, 44.19], [-6.68, 0.47, 43.02], [-6.68, -2.23, 43.02], [-0.18, 4.53, 41.86], [-5.38, 1.83, 39.37], [-6.68, 0.47, 38.2], [-6.68, -2.23, 38.2], [-0.18, 4.53, 37.04], [-5.38, 1.83, 34.55], [-6.68, 0.47, 33.38], [-6.68, -2.23, 33.38], [-0.18, 4.53, 32.21], [-5.38, 1.83, 29.71], [-6.68, 0.47, 28.54], [-6.68, -2.23, 28.54], [-0.18, 4.53, 27.37]], "largest_force_eV_per_A": 0.028}, "notes_on_the_results": {"warnings": ["r²SCAN all but closes SnO's gap, so its edges are less sure."]}, "run_times": ["structure search with the learned potential PET-MAD and D3 (160 atoms): 660 s on 16 vCPUs (AMD EPYC).", "r²SCAN+rVV10 potentials and edges of a bulk crystal in our DFT code, 2 runs (4 to 5 atoms): 3 to 7 s each on 16 vCPUs (AMD EPYC, Intel Xeon).", "HSE06 band edges of a bulk crystal in our DFT code, 2 runs (4 to 5 atoms): 7 to 8 s each on 16 vCPUs (AMD EPYC).", "r²SCAN+rVV10 relaxation of a slab in our DFT code, 3 runs (60 to 160 atoms): 70 to 309 s each on 16 vCPUs (Intel Xeon).", "r²SCAN+rVV10 single point of a slab in our DFT code, 3 runs (60 to 160 atoms): 29 to 227 s each on 16 vCPUs (AMD EPYC, Intel Xeon)."]}